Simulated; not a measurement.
{"reaction": "W(CH3)6 + O → W(CH2)(CH3)5 + OH", "what": "Abstraction in the gas: O takes H from C.", "about": "One reaction of two uncharged molecules in the gas. The first is a precursor for atomic layer or chemical vapour deposition, a fragment of one or the product of its earlier exchanges, and the other a co-reactant, etchant, by-product or radical that it may meet. Such reactions run where doses overlap, and are only analogues of those on a surface. The reaction was listed by rule, so the same pair may react faster in another way, and its molecules may never have been made. Each is taken as a monomer, though some, such as BH3 and many of Al's, dimerise. Formulas show which atoms are joined, and no multiple bonds.", "method": {"program": "PySCF 2.15.1, in Gaussian basis sets with density fitting. Elements beyond Kr have scalar-relativistic core potentials, and lighter ones no relativity.", "search": "The learned potential OrbMol-v2 searched each molecule's shapes, conformers and spins. It sought the path from random guesses with the bonds half made, and by drawing the free molecules together, and followed each saddle down on both sides. Isomers of one complex are taken to interconvert freely.", "structures": "The lowest few forms of each molecule and the lowest path's saddles were relaxed in ωB97X-D3(BJ), in def2-TZVP with def2-SVP on C and H. So were that path's intermediates, and the reactants' complex and the deepest one where the potential binds them by over 34 kJ/mol, in one whole spin. That functional also gave the harmonic vibrations (by finite differences), the dipoles, the Mayer bond orders and the Hirshfeld charges, whose free atoms are spherical, spin-restricted Hartree–Fock ones. A structure that is marked as repeated is ωB97X-V's instead, as are its vibrations.", "energies": "Single points on those structures in def2-TZVPD, with no counterpoise correction. ωB97M-V is the main method, and each molecule has the spin that is lowest in it. Open shells are unrestricted, and so is a singlet saddle, pair's complex or molecule with a partly filled d shell, where ωB97X-D3(BJ) finds that lower. Those states were tested for stability only in that functional, from which the others start. The d⁰ molecules of Cr, Ru and Os were tested too, unless a doubt says otherwise, but are taken as open shells only where all four functionals prefer that by 8 kJ/mol or more, since exact exchange favours it. Other singlet molecules are restricted and untested. r²SCAN has no exact exchange, and usually puts barriers too low. Spin–orbit coupling is left out, but for the levels of free O, OH and halogen atoms, which are from separate first-order PBE0 runs in our DFT code.", "thermal_terms": "Ideal gases at 1 bar, of rigid rotors with unscaled harmonic vibrations, each in one conformer. The entropy of modes under about 100 cm⁻¹ is damped by Grimme's formula. All the methods share these terms.", "rates": "Transition-state theory from the free reactants over each saddle, with Eckart's tunnelling. That is in series with their meeting, as hard spheres 5 Å across, and with the products' parting, by detailed balance with such a meeting (or for a single product, with its falling apart at kT/h). They're forward rates, in the limit of high pressure, with any complex in a steady state. An error of 10 kJ/mol changes one eightfold at 300 °C. The shared entropies' error can be tenfold too, and isn't in the spread."}, "known_errors": ["Against measurements on small molecules, ωB97M-V missed three of our five marks. Its reaction enthalpies are off by 7 kJ/mol on average (8%) in 27 cases with no transition metal, which passed, and by 20 (24%) in 14 with one, which missed. Its 16 rates of abstraction are off threefold on average, which passed. Its 12 other rates are off twentyfold, and their changes between like cases by 106%, which missed. The worst are its only two of transition metals: Ti(NMe2)4 with NH3 is ten million times too slow, for no known reason, and Fe(CO)4 with H2, which changes spin, 20,000 times too fast. Its 20 activation energies are off by 7 kJ/mol (42%), which missed. In that order CCSD(T), which lacks that Ti case, is off by 6%, 16%, elevenfold, eightfold and 21%. Four more cases have no calculated rate. Nearly all the rates are of silanes and germanes, and none is of Mo, W, Ru, Rh or Ir, nor of an exchange between centres, a silylation, an addition to an oxo or a transfer of O.", "In 47 random cases with a rate, most of them small, a separate search from other random starts gave one over ten times higher in 1 (2%), by 300,000 times, and over ten times lower in 2.", "DFT refines only the potential's lowest saddle for a stage, unless that fails. "], "molecules": {"W(CH3)6": {"spin": "singlet", "reacting_bonds": ["C–H 1.10 Å, order 0.94"], "charges_e": ["W +0.64", "C -0.24"], "dipole_D": 1.19, "symmetry_number": 3}, "O": {"spin": "triplet", "dipole_D": 0.0, "symmetry_number": 1}, "W(CH2)(CH3)5": {"spin": "doublet", "charges_e": ["W +0.63"], "dipole_D": 0.59, "symmetry_number": 1}, "OH": {"spin": "doublet", "reacting_bonds": ["O–H 0.98 Å, order 0.99"], "charges_e": ["O -0.17"], "dipole_D": 1.75, "symmetry_number": 1}}, "reaction_enthalpy_at_298_K_kJ_mol": {"ωB97M-V": -24.4, "PW6B95-D3(BJ)": -25.5, "PBE0-D3(BJ)": -31.7, "r²SCAN-D4": -48.9, "range": "24.5 kJ/mol, 75% of their mean size", "signs": "agree"}, "of_which_zero_point_kJ_mol": -15.7, "reaction_entropy_at_298_K_J_mol_K": 47.3, "ωB97M-V_reaction_free_energy_at_1_bar_kJ_mol": {"100 °C": -41.8, "200 °C": -46.3, "300 °C": -50.8, "400 °C": -55.3}, "paths": [{"whole_spin": "triplet", "tries": 264, "path": "The lowest found. A lower one may exist.", "stages": [{"repeated": "So it was repeated in ωB97X-V, which gave any structure and vibrations here. ", "imaginary_mode_cm-1": "847i", "enthalpy_over_the_free_reactants_at_298_K_kJ_mol": {"ωB97M-V": -1.6, "PW6B95-D3(BJ)": -13.0, "PBE0-D3(BJ)": -19.1, "r²SCAN-D4": -43.1, "range": "41.5 kJ/mol, 216% of their mean size", "signs": "too near zero to tell"}, "of_which_zero_point_kJ_mol": -16.0, "entropy_at_298_K_J_mol_K": -112.1, "parting": ["C–H 1.23 Å, order 0.63"], "forming": ["O–H 1.33 Å, order 0.37"], "charge_on_the_first_reactants_atoms_e": 0.12, "spin_on_them": 0.49, "structure_Å": "W 0.00 0.00 0.00; C 0.19 -2.04 -0.59; H 0.16 -2.12 -1.69; H 1.19 -2.37 -0.26; H -0.56 -2.74 -0.18; C -1.29 1.20 1.28; H -2.13 1.78 0.88; H -0.42 2.04 1.51; H -1.55 0.78 2.27; C 0.81 -0.34 1.94; H 1.02 0.54 2.57; H 1.76 -0.88 1.76; H 0.13 -1.01 2.49; C 1.85 0.51 -0.93; H 2.21 1.46 -0.49; H 2.55 -0.29 -0.63; H 1.86 0.59 -2.02; C -2.01 -0.51 -0.65; H -2.74 0.31 -0.71; H -1.98 -1.02 -1.63; H -2.38 -1.24 0.09; C -0.53 1.69 -1.26; H -0.42 1.29 -2.29; H 0.19 2.52 -1.14; H -1.55 2.09 -1.16; O 0.60 2.87 1.72"}], "lowest_complexes_found": [{"what": "the reactants' complex", "enthalpy_over_the_free_reactants_at_298_K_kJ_mol": {"ωB97M-V": -4.1, "PW6B95-D3(BJ)": -6.0, "PBE0-D3(BJ)": -4.9, "r²SCAN-D4": -7.6, "range": "3.5 kJ/mol, of values near zero", "signs": "agree"}, "entropy_at_298_K_J_mol_K": -95.1, "parting": ["C–H 1.11 Å, order 0.93"], "forming": ["O–H 2.68 Å, order 0.00"], "charge_on_the_first_reactants_atoms_e": -0.01, "spin_on_them": 0.04}]}], "rates": {"°C": [100, 200, 300, 400], "log10_rate_constant_cm3_per_molecule_and_s": {"ωB97M-V": [-12.1, -12.0, -11.9, -11.8], "PW6B95-D3(BJ)": [-10.5, -10.7, -10.9, -10.9], "PBE0-D3(BJ)": [-9.8, -10.1, -10.3, -10.5], "r²SCAN-D4": [-9.2, -9.2, -9.2, -9.2], "range": [2.9, 2.8, 2.7, 2.6]}, "ωB97M-V_log10_chance_per_collision": [-2.8, -2.8, -2.8, -2.7], "ωB97M-V_limited_at_300_°C_by": "a saddle", "ωB97M-V_tunnelling_factor_at_the_highest_saddle": [1.0, 1.0, 0.99, 0.98]}, "doubts": ["Some of these results are doubtful; see the notes after them."], "notes_on_the_results": {"doubts": ["In ωB97X-D3(BJ) W(CH2)(CH3)5 has a doublet form at least 208 kJ/mol lower, in which a new C–C bond has formed, so it may not last."]}, "run_times": ["search over shapes, conformers and spins, with the learned potential OrbMol-v2 (25 atoms): 59 s on 16 vCPUs (Intel Xeon).", "ωB97X-D3(BJ) relaxations and vibrations, and single points in four functionals, in PySCF, 2 runs (24 to 25 atoms): 1,721 to 3,377 s each on 8 vCPUs (AMD EPYC, Intel Xeon).", "ωB97X-D3(BJ) relaxations and vibrations, and single points in four functionals, in PySCF, 2 runs (1 to 2 atoms): 5 to 7 s each on 4 vCPUs (AMD EPYC).", "search over shapes, conformers and spins, with the learned potential OrbMol-v2, 2 runs (2 to 24 atoms): 9 to 138 s each on 4 vCPUs (AMD EPYC, Intel Xeon).", "search for a reaction's path, with the learned potential OrbMol-v2, 2 runs (26 atoms): 1,509 to 1,970 s each on 16 vCPUs (AMD EPYC).", "ωB97X-D3(BJ) saddle search and vibrations, and single points in four functionals, in PySCF (26 atoms): 17,844 s on 8 vCPUs (AMD EPYC).", "ωB97X-V saddle search and vibrations, and single points in four functionals, in PySCF (26 atoms): 4,971 s on 32 vCPUs (Intel Xeon).", "ωB97X-D3(BJ) relaxation of a complex, in PySCF (26 atoms): 2,818 s on 8 vCPUs (Intel Xeon).", "ωB97X-D3(BJ) relaxation of a complex, its vibrations, and single points in four functionals, in PySCF (26 atoms): 4,252 s on 8 vCPUs (AMD EPYC)."]}